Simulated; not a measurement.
{"material": "Pmc2₁ AlGaN₂(100) [wurtzite (11-20)] on P2₁/c La₂Si₂O₇(011)", "family": "junctions of semiconductors and insulators", "design": {"substrate": "La2Si2O7", "film": "AlGaN2", "fit": 1}, "method": "One abrupt interface between two stoichiometric slabs in vacuum, at 0 K, with the film strained to the substrate. Indices are on the axes of each space group's standard setting. Each crystal was relaxed beforehand in r²SCAN+rVV10 in VASP. The learned potential PET-MAD ranked its faces and endings, and with D3 chose the arrangement, and but for magnetic metals and some other magnets set the film's thinning and inner displacements and each slab's far face, which DFT holds as they are. r²SCAN+rVV10 in our DFT code (PAW, 480 eV, dipole correction) relaxed up to 6 Å on each side of the interface, and the same atoms of each slab alone, for up to three pairs of endings. The values are those of the pair with the highest work of separation less the cost of its two cuts, which is the potential's less what the bare slabs gain in DFT. Band edges are those of the unstrained bulk crystals in HSE06, plus any spin–orbit shift from r²SCAN in VASP, lined up by the atoms' potentials in each slab's middle, and followed to the interface along any field there.", "check_against_measurements": {"summary": "The valence offsets were compared with published measurements on 103 pairs, whatever face was measured, and the conduction offsets on 40, many of them derived from measured gaps. They were 0.91 and 0.93 eV off (root mean square). Half of the valence offsets were within 0.38 eV, but 19 missed by over 1 eV, and the worst by 3.9 eV. Sorted afterwards, those with a face that is said to be made neutral by a partly filled plane, or with a warning of a field, did no better than predicting no change, and those with a gap of over 6 eV were about 1.2 eV off. The work and the dipole are unchecked. About a fifth of the library was added after this comparison: most of its magnets, ordered alloys and semimetals, every crystal of over 24 atoms, and those with Pr, Nd or a noble gas.", "properties": {"valence offset": {"bar": "missed, with a mean error in a change of 0.92 eV, against a bar of 0.35 and 1.76 for predicting no change", "least_change_taken_as_resolved": "0.95 eV"}, "conduction offset": {"bar": "missed, with a mean error in a change of 0.70 eV, against a bar of 0.35 and 1.42 for predicting no change", "least_change_taken_as_resolved": "0.95 eV"}}}, "warnings": ["Under this face, AlGaN₂'s ordered cell has planes with unlike shares of Ga and Al, where a random alloy's are alike. So its bare levels and the values belong to this ordering and ending, and needn't be the alloy's.", "Only those faces of La₂Si₂O₇ that have small cells were tried, so it may have one of lower energy.", "AlGaN₂ is a small ordered cell, which stands for a crystal whose mixed atoms are usually disordered. Its gap and band edges may differ from a random one's by a few tenths of an eV.", "Nothing tests how far the two crystals would react in time, or whether this interface could be grown. Other faces, endings or oxygen contents can give very different values."], "caution": "Some of these results are doubtful; see the notes after them.", "substrate": {"formula": "La2Si2O7", "space_group": "P2_1/c", "lattice_lengths_A": [5.424, 8.746, 14.177], "face": "(011)", "cells_in_the_ending": 1, "outer_planes_before_relaxing": "La, La at 0.4 Å, O₂ at 0.9 Å, O₃ at 1.4 Å (the cut goes through a plane of La₂O, and leaves it partly filled, with La)", "on_the_relaxed_bare_face": "each element's outermost atom lies at a depth of 0.0 Å for La, 0.2 Å for O and 1.2 Å for Si", "hse06_gap_eV": 6.95, "r2scan_rvv10_gap_without_spin_orbit_coupling_eV": 5.57, "spin_orbit_coupling_included": true, "bare_ionisation_energy_eV": 5.21, "bare_electron_affinity_eV": -1.74}, "film": {"formula": "AlGaN2", "space_group": "Pmc2_1", "lattice_lengths_A": [3.141, 5.435, 5.088], "face": "(100)", "cells_in_the_ending": 1, "outer_planes_before_relaxing": "Al₂N₂, Ga₂N₂ at 1.6 Å", "on_the_relaxed_bare_face": "each element's outermost atom lies at a depth of 0.0 Å for N, 0.2 Å for Al and 1.5 Å for Ga", "note": "The lattice lengths are the unstrained crystal's, and the bare levels the strained film's.", "hse06_gap_eV": 4.39, "r2scan_rvv10_gap_without_spin_orbit_coupling_eV": 3.55, "spin_orbit_coupling_included": true, "bare_ionisation_energy_eV": 6.75, "bare_electron_affinity_eV": 2.37}, "fit": "3 cells of AlGaN₂(100) on 1 of La₂Si₂O₇(011), with [010] along [100], in 85.6 Å² and 276 atoms; the film is strained by +3.4% and −0.2% in the plane and −0.6% along its normal", "values": {"valence_offset_eV": 1.55, "conduction_offset_eV": -1.01, "work_of_separation_J_per_m2": 1.53, "shortest_distance_across_A": 1.87, "interface_dipole_eV": 3.1, "alignment": "straddling (type I), with the lower conduction edge in AlGaN₂ and the higher valence edge in AlGaN₂"}, "standard_errors": {}, "definitions": {"valence_offset_eV": "The film's valence edge less the substrate's.", "conduction_offset_eV": "The film's conduction edge less the substrate's.", "work_of_separation_J_per_m2": "The energy to part the interface into two relaxed slabs, with the film still strained.", "shortest_distance_across_A": "The shortest distance between an atom of the substrate and one of the film.", "interface_dipole_eV": "How far joining raises the film's levels against the substrate's, from where a common vacuum level puts them."}, "search": ["the learned potential PET-MAD, with D3's dispersion, relaxed 32 placings of 2 pairs of endings, and has a work of separation of 1.59 J/m² for this one", "La₂Si₂O₇ ends, before relaxing and in one cell of its face, in La, La at 0.4 Å, O₂ at 0.9 Å, O₃ at 1.4 Å (the cut goes through a plane of La₂O, and leaves it partly filled, with La)", "AlGaN₂ ends, before relaxing and in one cell of its face, in Al₂N₂, Ga₂N₂ at 1.6 Å", "AlGaN₂'s indices are on its ordered cell's axes, and its (100) is the (11-20) face of its parent wurtzite"], "other_endings": ["in the same DFT with AlGaN₂ ending in Ga₂N₂, Al₂N₂ at 1.6 Å, which ranks 0.28 J/m² behind: valence offset +1.12 eV, conduction offset −1.44 eV, dipole +2.96 eV and work of separation 1.25 J/m², with a bare ionisation energy of 7.05 eV for AlGaN₂ and Ga–O nearest across (its joined cell's furthest atom, of O, moved 1.05 Å; less sure, for states deep in a bare slab's gap)"], "bonding": "shortest distance across 1.87 Å (Al–O, the film's atom first); contacts within 1.17 times their covalent radii and 0.7 Å of both atoms' shortest: Al–O 4.7 per nm² at 1.87 Å, N–La 5.8 per nm² at 2.36–3.13 Å, Ga–La 1.2 per nm² at 3.25 Å", "structure": {"cell_A": [[5.424, 0.0, 0.0], [-0.094, 15.782, 0.0], [0.0, 0.0, 53.76]], "symbols": "La La O O O O O La O Si O O Si O Si Si O O O La O O O O La O O O Si Si O Si O O Si O La O O O O O La La La La O O O O O La O Si O O Si O Si Si O O O La O O O O La O O O Si Si O Si O O Si O La O O O O O La La La La O O O O O La O Si O O Si O Si Si O O O La O O O O La O O O Si Si O Si O O Si O La O O O O O La La Ga Ga N N Al Al N N Ga Ga N N Al Al N N Ga Ga N N Al Al N N Ga Ga N N Al Al N N Ga Ga N N Al Al N N Ga Ga N N Al Al N N Ga Ga N N Al Al N N Ga Ga N N Al Al N N Ga Ga N N Al Al N N Ga Ga N N Al Al N N Ga Ga N N Al Al N N Ga Ga N N Al Al N N Ga Ga N N Al Al N N Ga Ga N N Al Al N N Ga Ga N N Al Al N N Ga Ga N N Al Al N N Ga Ga N N Al Al N N Ga Ga N N Al Al N N", "substrate_atoms": 132, "positions_from_the_learned_potential_A": [[4.16, 8.81, 7.14], [4.36, 2.79, 7.35], [2.6, 10.46, 7.36], [-0.06, 10.71, 7.72], [1.25, 2.45, 7.58], [4.0, 0.8, 7.96], [0.51, 7.66, 7.8], [3.93, 12.67, 8.35], [2.92, 4.25, 8.55], [1.4, 10.67, 8.45], [3.04, 7.55, 8.67], [0.16, 4.46, 8.62], [1.49, 3.54, 8.75], [5.3, 14.54, 9.03], [1.48, 7.85, 9.09], [4.06, 15.57, 9.21], [1.75, 12.05, 9.19], [2.79, 14.56, 9.34], [1.4, 9.43, 9.52], [4.2, 5.78, 9.99], [1.45, 2.93, 10.3], [1.0, 6.94, 10.33], [4.53, 12.32, 10.44], [4.27, 0.71, 10.56], [1.28, 13.65, 10.93], [3.96, 10.02, 11.51], [2.75, 4.85, 11.68], [3.74, 7.36, 11.77], [1.52, 3.78, 11.68], [4.14, 11.61, 11.83], [0.16, 4.64, 11.96], [4.21, 0.27, 12.11], [-0.08, 15.01, 12.46], [2.79, 12.22, 12.49], [3.97, 8.76, 12.5], [2.75, 15.26, 12.54], [1.4, 6.82, 12.66], [-0.04, 11.92, 12.82], [1.87, 2.88, 12.97], [4.5, 1.54, 13.06], [5.34, 8.67, 13.4], [2.75, 8.84, 13.61], [4.08, 3.81, 13.8], [1.36, 0.88, 13.96], [4.07, 13.66, 14.23], [1.35, 10.73, 14.39], [2.68, 5.7, 14.58], [0.09, 5.87, 14.79], [0.93, 13.0, 15.12], [3.55, 11.66, 15.22], [0.04, 2.62, 15.37], [4.02, 7.72, 15.53], [2.58, 15.06, 15.65], [1.45, 5.78, 15.68], [2.63, 2.32, 15.7], [-0.01, 15.32, 15.73], [1.21, 14.27, 16.08], [5.3, 9.88, 16.19], [1.28, 2.92, 16.38], [3.94, 10.74, 16.48], [1.74, 7.15, 16.48], [2.71, 9.69, 16.59], [1.45, 4.51, 16.69], [4.11, 0.99, 17.17], [1.22, 13.83, 17.64], [0.89, 2.11, 17.71], [4.54, 7.59, 17.76], [4.11, 11.64, 17.83], [1.32, 8.71, 18.3], [3.98, 5.18, 18.78], [2.71, 0.0, 18.88], [3.69, 2.54, 18.98], [1.39, 14.73, 18.99], [4.15, 6.77, 19.09], [0.03, 15.59, 19.28], [4.12, 11.21, 19.39], [5.34, 10.16, 19.74], [2.79, 7.38, 19.77], [3.97, 3.91, 19.78], [2.75, 10.42, 19.82], [1.4, 1.97, 19.94], [5.38, 7.08, 20.1], [1.78, 13.81, 20.25], [4.4, 12.47, 20.34], [5.34, 3.82, 20.68], [2.75, 3.99, 20.89], [3.98, 14.75, 21.08], [1.26, 11.81, 21.24], [4.07, 8.82, 21.51], [1.35, 5.88, 21.67], [2.68, 0.85, 21.86], [0.09, 1.02, 22.07], [0.93, 8.15, 22.4], [3.55, 6.81, 22.5], [-0.05, 13.55, 22.65], [4.02, 2.88, 22.81], [2.58, 10.21, 22.93], [1.45, 0.95, 22.93], [2.48, 13.29, 22.94], [0.02, 10.42, 23.03], [1.24, 9.4, 23.4], [5.27, 5.05, 23.48], [1.17, 13.92, 23.67], [3.91, 5.91, 23.77], [1.65, 2.4, 23.58], [2.68, 4.85, 23.74], [1.37, 15.52, 23.96], [4.07, 11.98, 24.4], [1.24, 8.94, 25.02], [0.64, 13.29, 25.03], [4.34, 2.88, 25.24], [4.0, 6.68, 25.21], [1.26, 3.88, 25.39], [4.38, 0.49, 26.25], [2.49, 11.11, 25.84], [3.26, 13.75, 25.8], [1.27, 10.15, 26.17], [3.77, 2.01, 26.48], [5.34, 10.98, 26.23], [4.08, 5.97, 26.73], [0.04, 5.22, 26.81], [2.16, 1.99, 26.52], [3.81, 14.81, 26.84], [2.65, 5.26, 26.93], [1.4, 12.84, 27.15], [4.44, 2.4, 27.92], [1.56, 9.57, 27.69], [4.27, 7.25, 27.76], [5.08, 14.29, 27.68], [2.46, 15.07, 27.8], [1.33, 7.23, 27.41], [0.8, 0.82, 28.11], [5.11, 9.58, 46.45], [1.16, 6.95, 46.44], [4.93, 7.76, 46.62], [1.37, 5.14, 46.61], [4.02, 7.09, 45.14], [2.25, 9.72, 45.14], [4.03, 5.16, 45.12], [2.28, 7.8, 45.12], [4.94, 9.71, 43.52], [1.34, 7.08, 43.52], [4.9, 7.71, 43.55], [1.4, 5.08, 43.55], [4.04, 7.08, 41.98], [2.23, 9.71, 41.98], [4.02, 5.15, 41.98], [2.28, 7.79, 41.99], [4.93, 9.71, 40.43], [1.35, 7.09, 40.43], [4.92, 7.7, 40.43], [1.39, 5.09, 40.43], [4.05, 7.08, 38.87], [2.23, 9.72, 38.87], [4.03, 5.15, 38.87], [2.29, 7.79, 38.87], [4.93, 9.71, 37.3], [1.35, 7.09, 37.31], [4.92, 7.7, 37.31], [1.39, 5.09, 37.3], [4.05, 7.08, 35.74], [2.23, 9.72, 35.74], [4.03, 5.15, 35.74], [2.29, 7.79, 35.74], [4.93, 9.71, 34.17], [1.33, 7.09, 34.2], [4.91, 7.72, 34.17], [1.37, 5.09, 34.21], [4.01, 7.08, 32.62], [2.23, 9.71, 32.58], [4.0, 5.16, 32.67], [2.25, 7.78, 32.62], [4.91, 9.67, 30.98], [1.28, 7.06, 31.09], [4.87, 7.68, 31.01], [1.33, 5.08, 31.11], [3.88, 6.96, 29.57], [2.28, 9.59, 29.43], [3.93, 5.14, 29.62], [2.18, 7.7, 29.53], [5.08, 14.84, 46.45], [1.13, 12.21, 46.44], [4.9, 13.02, 46.62], [1.34, 10.4, 46.61], [3.99, 12.35, 45.14], [2.22, 14.98, 45.14], [4.0, 10.42, 45.12], [2.25, 13.06, 45.12], [4.91, 14.97, 43.52], [1.31, 12.34, 43.52], [4.87, 12.97, 43.55], [1.37, 10.34, 43.55], [4.01, 12.34, 41.98], [2.2, 14.97, 41.98], [3.99, 10.41, 41.98], [2.25, 13.05, 41.99], [4.9, 14.97, 40.43], [1.31, 12.35, 40.43], [4.89, 12.97, 40.43], [1.35, 10.35, 40.43], [4.02, 12.34, 38.87], [2.2, 14.98, 38.87], [4.0, 10.41, 38.87], [2.26, 13.05, 38.87], [4.9, 14.97, 37.3], [1.31, 12.35, 37.31], [4.89, 12.97, 37.31], [1.35, 10.35, 37.3], [4.02, 12.34, 35.74], [2.2, 14.98, 35.74], [4.0, 10.41, 35.74], [2.26, 13.05, 35.74], [4.93, 14.96, 34.2], [1.33, 12.33, 34.19], [4.91, 12.97, 34.19], [1.36, 10.34, 34.16], [4.04, 12.32, 32.66], [2.26, 14.96, 32.62], [4.0, 10.4, 32.6], [2.28, 13.03, 32.62], [5.03, 15.0, 31.09], [1.35, 12.29, 31.04], [4.95, 12.98, 31.07], [1.34, 10.3, 30.97], [3.9, 12.13, 29.8], [2.66, 14.84, 29.66], [3.93, 10.37, 29.51], [2.36, 13.03, 29.56], [5.15, 4.32, 46.45], [1.19, 1.69, 46.44], [4.96, 2.5, 46.62], [1.31, 15.66, 46.61], [4.05, 1.83, 45.14], [2.29, 4.46, 45.14], [3.96, 15.68, 45.12], [2.31, 2.53, 45.12], [4.97, 4.45, 43.52], [1.37, 1.82, 43.52], [4.94, 2.45, 43.55], [1.33, 15.6, 43.55], [4.07, 1.82, 41.98], [2.27, 4.45, 41.98], [3.96, 15.67, 41.98], [2.31, 2.53, 41.99], [4.96, 4.44, 40.43], [1.38, 1.83, 40.43], [4.95, 2.44, 40.43], [1.32, 15.61, 40.43], [4.08, 1.82, 38.87], [2.26, 4.46, 38.87], [3.97, 15.67, 38.87], [2.32, 2.53, 38.87], [4.96, 4.44, 37.3], [1.38, 1.83, 37.31], [4.95, 2.44, 37.31], [1.32, 15.61, 37.3], [4.08, 1.82, 35.74], [2.26, 4.46, 35.74], [3.97, 15.67, 35.74], [2.32, 2.53, 35.74], [4.96, 4.45, 34.2], [1.37, 1.81, 34.21], [4.95, 2.45, 34.19], [1.35, 15.6, 34.16], [4.07, 1.82, 32.65], [2.25, 4.46, 32.68], [4.02, 15.66, 32.65], [2.3, 2.52, 32.66], [4.92, 4.48, 31.08], [1.32, 1.85, 31.14], [4.91, 2.51, 31.1], [1.45, 15.6, 30.97], [3.87, 1.94, 29.64], [2.36, 4.33, 29.77], [4.24, 0.13, 29.67], [2.13, 2.53, 29.55]], "relaxed_positions_A": [[4.16, 8.81, 7.14], [4.36, 2.79, 7.35], [2.6, 10.46, 7.36], [-0.06, 10.71, 7.72], [1.25, 2.45, 7.58], [4.0, 0.8, 7.96], [0.51, 7.66, 7.8], [3.93, 12.67, 8.35], [2.92, 4.25, 8.55], [1.4, 10.67, 8.45], [3.04, 7.55, 8.67], [0.16, 4.46, 8.62], [1.49, 3.54, 8.75], [5.3, 14.54, 9.03], [1.48, 7.85, 9.09], [4.06, 15.57, 9.21], [1.75, 12.05, 9.19], [2.79, 14.56, 9.34], [1.4, 9.43, 9.52], [4.2, 5.78, 9.99], [1.45, 2.93, 10.3], [1.0, 6.94, 10.33], [4.53, 12.32, 10.44], [4.27, 0.71, 10.56], [1.28, 13.65, 10.93], [3.96, 10.02, 11.51], [2.75, 4.85, 11.68], [3.74, 7.36, 11.77], [1.52, 3.78, 11.68], [4.14, 11.61, 11.83], [0.16, 4.64, 11.96], [4.21, 0.27, 12.11], [-0.08, 15.01, 12.46], [2.79, 12.22, 12.49], [3.97, 8.76, 12.5], [2.75, 15.26, 12.54], [1.4, 6.82, 12.66], [-0.04, 11.92, 12.82], [1.87, 2.88, 12.97], [4.5, 1.54, 13.06], [5.34, 8.67, 13.4], [2.75, 8.84, 13.61], [4.08, 3.81, 13.8], [1.36, 0.88, 13.96], [4.07, 13.66, 14.23], [1.35, 10.73, 14.39], [2.68, 5.7, 14.58], [0.09, 5.87, 14.79], [0.93, 13.0, 15.12], [3.55, 11.66, 15.22], [0.04, 2.62, 15.37], [4.02, 7.72, 15.53], [2.58, 15.06, 15.65], [1.45, 5.78, 15.68], [2.63, 2.32, 15.7], [-0.01, 15.32, 15.73], [1.21, 14.27, 16.08], [5.3, 9.88, 16.19], [1.28, 2.92, 16.38], [3.94, 10.74, 16.48], [1.74, 7.15, 16.48], [2.71, 9.69, 16.59], [1.45, 4.51, 16.69], [4.11, 0.99, 17.17], [1.22, 13.83, 17.64], [0.89, 2.11, 17.71], [4.54, 7.59, 17.76], [4.11, 11.64, 17.83], [1.32, 8.71, 18.3], [3.98, 5.18, 18.78], [2.71, 0.0, 18.88], [3.69, 2.54, 18.98], [1.39, 14.73, 18.99], [4.15, 6.77, 19.09], [0.03, 15.59, 19.28], [4.12, 11.21, 19.39], [5.34, 10.16, 19.74], [2.79, 7.38, 19.77], [3.97, 3.91, 19.78], [2.75, 10.42, 19.82], [1.4, 1.97, 19.94], [5.38, 7.08, 20.1], [1.78, 13.81, 20.25], [4.4, 12.47, 20.34], [5.34, 3.82, 20.68], [2.75, 3.99, 20.89], [3.98, 14.75, 21.08], [1.26, 11.81, 21.24], [4.07, 8.82, 21.51], [1.35, 5.88, 21.67], [2.68, 0.85, 21.86], [0.09, 1.02, 22.07], [0.93, 8.15, 22.4], [3.55, 6.81, 22.5], [-0.05, 13.55, 22.65], [4.02, 2.88, 22.81], [2.58, 10.21, 22.93], [1.45, 0.96, 22.93], [2.48, 13.29, 22.96], [0.01, 10.43, 23.03], [1.24, 9.4, 23.39], [5.27, 5.06, 23.5], [1.16, 13.92, 23.68], [3.91, 5.91, 23.78], [1.66, 2.41, 23.59], [2.68, 4.85, 23.76], [1.38, 15.52, 23.97], [4.07, 11.98, 24.38], [1.23, 8.94, 25.02], [0.61, 13.3, 25.04], [4.34, 2.87, 25.25], [3.97, 6.71, 25.21], [1.27, 3.88, 25.39], [4.37, 0.47, 26.27], [2.48, 11.11, 25.83], [3.24, 13.75, 25.82], [1.26, 10.15, 26.17], [3.77, 2.0, 26.49], [5.34, 10.98, 26.24], [4.07, 6.0, 26.73], [0.05, 5.25, 26.8], [2.16, 1.99, 26.55], [3.8, 14.79, 26.86], [2.66, 5.28, 26.95], [1.39, 12.83, 27.15], [4.45, 2.4, 27.93], [1.57, 9.6, 27.7], [4.27, 7.27, 27.77], [5.05, 14.26, 27.72], [2.46, 15.07, 27.82], [1.33, 7.25, 27.38], [0.79, 0.81, 28.12], [5.11, 9.58, 46.47], [1.16, 6.95, 46.47], [4.93, 7.76, 46.64], [1.37, 5.13, 46.64], [4.02, 7.08, 45.17], [2.26, 9.72, 45.17], [4.03, 5.16, 45.15], [2.28, 7.79, 45.15], [4.94, 9.7, 43.55], [1.34, 7.08, 43.55], [4.91, 7.7, 43.57], [1.4, 5.07, 43.57], [4.04, 7.07, 42.01], [2.23, 9.71, 42.01], [4.02, 5.15, 42.01], [2.28, 7.78, 42.01], [4.93, 9.7, 40.45], [1.35, 7.08, 40.45], [4.92, 7.7, 40.45], [1.39, 5.09, 40.45], [4.05, 7.07, 38.89], [2.23, 9.71, 38.89], [4.03, 5.14, 38.89], [2.29, 7.79, 38.89], [4.93, 9.7, 37.33], [1.35, 7.08, 37.33], [4.92, 7.7, 37.33], [1.39, 5.09, 37.33], [4.05, 7.07, 35.77], [2.23, 9.71, 35.77], [4.03, 5.14, 35.77], [2.29, 7.79, 35.77], [4.93, 9.7, 34.19], [1.34, 7.09, 34.21], [4.91, 7.71, 34.2], [1.37, 5.09, 34.23], [4.02, 7.08, 32.64], [2.23, 9.7, 32.59], [4.0, 5.16, 32.7], [2.25, 7.78, 32.64], [4.92, 9.67, 30.99], [1.29, 7.06, 31.09], [4.86, 7.68, 31.03], [1.34, 5.08, 31.12], [3.88, 6.96, 29.58], [2.29, 9.6, 29.42], [3.94, 5.14, 29.64], [2.18, 7.71, 29.53], [5.08, 14.84, 46.47], [1.13, 12.21, 46.47], [4.9, 13.02, 46.64], [1.34, 10.39, 46.64], [3.99, 12.34, 45.17], [2.22, 14.98, 45.17], [4.0, 10.42, 45.15], [2.25, 13.05, 45.15], [4.91, 14.96, 43.55], [1.31, 12.34, 43.55], [4.87, 12.96, 43.57], [1.37, 10.34, 43.57], [4.01, 12.33, 42.01], [2.2, 14.97, 42.01], [3.99, 10.41, 42.01], [2.25, 13.04, 42.01], [4.9, 14.96, 40.45], [1.32, 12.34, 40.45], [4.89, 12.96, 40.45], [1.36, 10.35, 40.45], [4.02, 12.33, 38.89], [2.2, 14.97, 38.89], [4.0, 10.4, 38.89], [2.26, 13.05, 38.89], [4.9, 14.96, 37.33], [1.32, 12.34, 37.33], [4.89, 12.96, 37.33], [1.36, 10.35, 37.33], [4.02, 12.33, 35.77], [2.2, 14.97, 35.77], [4.0, 10.4, 35.77], [2.26, 13.05, 35.77], [4.92, 14.95, 34.23], [1.34, 12.32, 34.2], [4.91, 12.96, 34.22], [1.36, 10.33, 34.18], [4.05, 12.32, 32.67], [2.26, 14.96, 32.64], [4.0, 10.4, 32.62], [2.28, 13.03, 32.64], [5.03, 15.0, 31.1], [1.35, 12.28, 31.06], [4.96, 12.97, 31.09], [1.35, 10.3, 30.98], [3.91, 12.14, 29.79], [2.67, 14.84, 29.67], [3.95, 10.38, 29.52], [2.36, 13.03, 29.58], [5.15, 4.32, 46.47], [1.19, 1.69, 46.47], [4.96, 2.5, 46.64], [1.31, 15.65, 46.64], [4.05, 1.82, 45.17], [2.29, 4.45, 45.17], [3.97, 15.68, 45.15], [2.31, 2.53, 45.15], [4.97, 4.44, 43.55], [1.37, 1.81, 43.55], [4.94, 2.44, 43.57], [1.34, 15.6, 43.57], [4.07, 1.81, 42.01], [2.27, 4.45, 42.01], [3.96, 15.67, 42.01], [2.31, 2.52, 42.01], [4.96, 4.44, 40.45], [1.38, 1.82, 40.45], [4.95, 2.44, 40.45], [1.32, 15.61, 40.45], [4.08, 1.81, 38.89], [2.27, 4.45, 38.89], [3.97, 15.66, 38.89], [2.32, 2.53, 38.89], [4.96, 4.44, 37.33], [1.38, 1.82, 37.33], [4.95, 2.44, 37.33], [1.32, 15.61, 37.33], [4.08, 1.81, 35.77], [2.27, 4.45, 35.77], [3.97, 15.66, 35.77], [2.32, 2.53, 35.77], [4.96, 4.44, 34.22], [1.37, 1.81, 34.23], [4.95, 2.44, 34.22], [1.35, 15.59, 34.19], [4.07, 1.81, 32.67], [2.25, 4.46, 32.69], [4.02, 15.66, 32.67], [2.3, 2.52, 32.69], [4.92, 4.48, 31.1], [1.32, 1.85, 31.16], [4.91, 2.51, 31.13], [1.45, 15.6, 30.99], [3.87, 1.94, 29.65], [2.36, 4.33, 29.76], [4.23, 0.14, 29.7], [2.14, 2.53, 29.57]], "largest_force_eV_per_A": 0.021}, "notes_on_the_results": {"warnings": ["Alone, the slab of La₂Si₂O₇ has states deep in its gap, as a face that isn't fully reconstructed does. Its bare levels, the dipole and the work may therefore be far from a real surface's, and so may the line-up where the crystals hardly bond."]}, "run_times": ["structure search with the learned potential PET-MAD and D3 (276 atoms): 983 s on 16 vCPUs (AMD EPYC).", "r²SCAN+rVV10 potentials and edges of a bulk crystal in our DFT code, 2 runs (8 to 44 atoms): 5 to 11 s each on 16 vCPUs (AMD EPYC).", "HSE06 band edges of a bulk crystal in our DFT code (44 atoms): 19 s on 60 vCPUs (AMD EPYC).", "HSE06 band edges of a bulk crystal in our DFT code (8 atoms): 7 s on 16 vCPUs (AMD EPYC).", "r²SCAN+rVV10 relaxation of a slab in our DFT code, 5 runs (132 to 276 atoms): 176 to 2,194 s each on 16 vCPUs (AMD EPYC, Intel Xeon).", "r²SCAN+rVV10 single point of a slab in our DFT code, 5 runs (132 to 276 atoms): 51 to 467 s each on 16 vCPUs (AMD EPYC, Intel Xeon)."]}